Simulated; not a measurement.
{"material": "amorphous Si₈₆Sr₉Al₅ oxide", "family": "silicate, aluminate and oxynitride glasses", "design": {"Al": 5, "Mg": 0, "Sr": 9, "La": 0, "Y": 0, "Sc": 0, "Ta": 0, "Ti": 0, "nitrogen": 0}, "nominal_atomic_percent": {"Si": 29.81, "Sr": 3.12, "Al": 1.73, "O": 65.34}, "method": "One small cell of this glass, which a learned potential quenched from the melt. r²SCAN in the DFT code relaxed the atoms without spin, in a cell whose volume the potential had set, and HSE06 was run on the result. A gap lies between a cell's highest filled and lowest empty levels at Γ, so tail and defect states count. The formation energy is from the elements' crystals and O₂ and N₂ molecules, with no correction. The quench is many orders of magnitude faster than any real melt's, and the glass has no hydrogen or pores, so a deposited film may be denser or lighter. This composition may crystallise or unmix when it is really melted.", "check_against_measurements": "None of these values has been checked against measurements.", "atoms_in_the_cell": {"Al": 2, "O": 52, "Si": 23, "Sr": 3}, "shows_crystalline_order": false, "formation_energy_ev_per_atom": -2.941, "r2scan_gap_ev": 4.806, "hse06_gap_ev": 5.855, "relaxation": {"converged": true, "steps": 7, "energy_change_ev": -0.093, "largest_force_left_ev_per_angstrom": 0.053}, "structure_from_the_learned_potential": {"cubic_cell_side_angstrom": 10.641, "positions_angstrom": {"Al": [[6.345, 5.744, 2.057], [3.515, 5.181, 3.832]], "O": [[4.928, 6.093, 3.168], [4.762, 0.329, 6.993], [0.003, 10.55, 2.392], [1.684, 8.406, 8.997], [2.267, 4.608, 2.782], [3.73, 4.043, 5.098], [6.52, 1.734, 1.408], [0.993, 6.794, 0.464], [3.6, 10.164, 9.073], [3.263, 5.678, 10.335], [5.937, 0.553, 9.688], [2.243, 10.092, 6.425], [8.839, 1.972, 2.44], [9.168, 3.222, 5.418], [1.281, 5.82, 8.657], [1.245, 4.194, 0.292], [5.021, 6.704, 8.736], [7.044, 4.336, 6.174], [6.928, 2.396, 4.124], [3.039, 6.743, 4.534], [0.094, 7.675, 2.72], [8.34, 5.217, 8.295], [3.183, 1.401, 4.872], [9.119, 0.922, 9.024], [2.904, 2.175, 7.069], [7.304, 1.692, 6.614], [1.195, 3.394, 5.385], [0.322, 9.199, 4.684], [2.337, 9.639, 0.585], [10.451, 5.26, 2.247], [4.706, 10.436, 1.279], [7.108, 7.289, 2.259], [7.131, 4.192, 2.278], [9.267, 5.824, 0.116], [10.313, 9.956, 7.136], [4.446, 8.032, 0.215], [5.985, 9.097, 8.056], [9.158, 6.053, 5.805], [10.523, 1.303, 4.479], [7.446, 7.405, 9.462], [0.658, 2.585, 2.261], [9.231, 8.089, 0.96], [5.246, 8.488, 4.687], [6.934, 6.953, 6.899], [1.086, 0.313, 9.148], [7.218, 9.79, 1.052], [9.858, 7.392, 8.64], [0.987, 7.725, 6.668], [0.082, 1.837, 7.135], [3.557, 8.452, 2.644], [8.622, 9.195, 3.268], [5.714, 5.64, 0.453]], "Si": [[10.285, 9.168, 3.202], [3.277, 0.711, 6.377], [4.629, 6.497, 10.316], [0.984, 4.141, 1.91], [0.825, 9.305, 6.201], [10.53, 2.416, 5.658], [2.767, 2.874, 5.564], [7.939, 5.642, 6.684], [8.759, 6.436, 9.366], [6.126, 0.299, 0.728], [2.109, 9.811, 9.631], [3.749, 9.12, 1.208], [5.073, 10.371, 8.512], [1.676, 5.6, 10.243], [10.41, 0.6, 8.196], [7.96, 8.565, 1.847], [6.333, 7.509, 8.296], [0.77, 7.319, 8.249], [10.314, 1.447, 2.852], [7.549, 2.878, 5.575], [7.347, 2.633, 2.545], [10.216, 6.729, 1.303], [4.275, 7.593, 3.839]], "Sr": [[6.887, 9.817, 5.629], [0.519, 6.123, 4.648], [7.577, 2.542, 8.86]]}}, "structure_relaxed_by_dft": {"cubic_cell_side_angstrom": 10.641, "positions_angstrom": {"Al": [[6.344, 5.738, 2.039], [3.515, 5.166, 3.82]], "O": [[4.919, 6.078, 3.151], [4.758, 0.329, 7.034], [0.017, 10.564, 2.395], [1.646, 8.441, 9.008], [2.254, 4.634, 2.763], [3.765, 4.003, 5.068], [6.511, 1.708, 1.42], [1.003, 6.817, 0.445], [3.6, 10.126, 9.103], [3.255, 5.671, 10.356], [5.934, 0.52, 9.701], [2.233, 10.111, 6.436], [8.845, 1.968, 2.424], [9.192, 3.244, 5.414], [1.278, 5.843, 8.654], [1.222, 4.208, 0.276], [4.982, 6.715, 8.742], [7.059, 4.285, 6.218], [6.946, 2.401, 4.114], [3.038, 6.72, 4.541], [0.138, 7.704, 2.707], [8.347, 5.226, 8.282], [3.228, 1.37, 4.892], [9.145, 0.972, 9.061], [2.905, 2.183, 7.074], [7.362, 1.645, 6.568], [1.231, 3.365, 5.353], [0.292, 9.213, 4.71], [2.316, 9.637, 0.609], [10.445, 5.289, 2.242], [4.696, 10.422, 1.304], [7.107, 7.283, 2.252], [7.142, 4.181, 2.245], [9.29, 5.824, 0.095], [10.339, 9.973, 7.19], [4.432, 8.017, 0.259], [5.985, 9.081, 8.06], [9.119, 6.071, 5.779], [10.511, 1.312, 4.468], [7.422, 7.373, 9.446], [0.656, 2.618, 2.276], [9.234, 8.084, 0.954], [5.258, 8.462, 4.669], [6.883, 6.91, 6.889], [1.103, 0.364, 9.177], [7.204, 9.776, 1.077], [9.839, 7.404, 8.617], [0.976, 7.73, 6.676], [0.077, 1.843, 7.13], [3.533, 8.442, 2.666], [8.633, 9.186, 3.261], [5.718, 5.648, 0.431]], "Si": [[10.299, 9.181, 3.202], [3.278, 0.714, 6.405], [4.616, 6.501, 10.32], [0.978, 4.166, 1.893], [0.818, 9.313, 6.226], [10.551, 2.42, 5.648], [2.798, 2.855, 5.551], [7.927, 5.625, 6.678], [8.757, 6.441, 9.358], [6.116, 0.278, 0.741], [2.095, 9.834, 9.658], [3.728, 9.111, 1.232], [5.065, 10.337, 8.538], [1.673, 5.61, 10.232], [10.421, 0.638, 8.225], [7.965, 8.551, 1.841], [6.309, 7.487, 8.282], [0.758, 7.337, 8.259], [10.325, 1.461, 2.846], [7.586, 2.86, 5.561], [7.355, 2.626, 2.535], [10.232, 6.739, 1.287], [4.26, 7.574, 3.849]], "Sr": [[6.881, 9.829, 5.567], [0.497, 6.14, 4.639], [7.597, 2.599, 8.802]]}}, "run_times": ["a learned potential's quench at 7 K/ps in LAMMPS, 4 melts to a run, 4 runs (401 atoms): 2,764 to 3,599 s each on 4 vCPUs (AMD EPYC).", "a learned potential's quench of 6 small cells in LAMMPS (81 atoms): 262 s on 4 vCPUs (AMD EPYC).", "r²SCAN relaxation, 6 runs (80 to 81 atoms): 31 to 93 s each on 16 vCPUs (Intel Xeon).", "r²SCAN single point, 6 runs (80 to 81 atoms): 8 to 18 s each on 16 vCPUs (Intel Xeon).", "HSE06 single point, 6 runs (80 to 81 atoms): 20 to 38 s each on 16 vCPUs (Intel Xeon)."]}